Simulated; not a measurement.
{"property": "ideal shear strength", "host": "ZrSi2", "host_structure": "C49", "load": "shear on (1 0 0) along [0 0 1]", "series": ["Ideal strengths of C49 ZrSi2", "The ideal strength of C49 crystals in shear on (1 0 0) along [0 0 1]"], "definition": "The crystal's (1 0 0) planes, whose normal is z, are sheared evenly towards [0 0 1], which is x, with its atoms and the other five stresses relaxed. The ideal strength is the first peak of the true stress against the engineering strain, along a path that keeps the cell's periodicity and the symmetry that the load leaves. It is an upper bound for a crystal with no defects, and real ones usually fail far below it.", "method": "r²SCAN, PBEsol and RPBE each relaxed the crystal and followed its own path, in VASP 6.6.1 (a patched build), in a cell of 6 atoms with 1,280 k-points and Methfessel–Paxton smearing of 0.2 eV. All values are from plane waves to 600 eV and the PAW datasets Zr_sv_GW and Si. Stresses were corrected for the basis's Pulay stress. An optimiser of ours relaxed whatever the load's symmetry leaves free, until what was left should change the stress by about 1% or 0.02 GPa, though a point, even the peak, can be some 6% high where the crystal is about to give way. The highest point was then nudged, within that symmetry, and relaxed again more tightly. A fall of under 2% or 0.12 GPa isn't counted as a peak. The peak is the highest calculated point, so its strain can be off by half a step, and its stress can be about 2% low. The runs had no spin, and at the highest stress a start from parallel moments found no lower state. r²SCAN's path was tested near its highest stress, and further back if it was unstable there. The test took the phonons by finite displacements (Phonopy), at the 6 wavevectors of a supercell of 36 atoms with 96 k-points, and long waves in every direction from the elastic constants under that stress. It misses instabilities at other wavevectors, and any that has healed by that strain. Wavevectors are in the conventional cell's reciprocal vectors. A long wave's stiffness isn't given where a phonon at Γ is imaginary. There is no spin–orbit coupling, zero-point motion or temperature.", "known_errors": "On the cases calculated so far, the main method missed its check against published measurements, most of them taken from abstracts or at second hand: a crystal's lowest limit in shear differed from the stress at an indenter's first pop-in by 38% (1.9 GPa) at the median of 22 crystals, and was the higher in 12, and the order was right in 83% of the pairs whose measurements differ by over 30%. In a sample of cases, a finer k-mesh with less smearing moved most peaks by under 1%, but several metals' by up to 7%. Where a curve pauses, the mesh can also decide whether that pause counts as the first peak, and so change the value severalfold. Single points in a second code, our DFT code, on the same structures gave most peak stresses within 2%, and all over 1 GPa within 6%. A metal's first slope is less certain than its peak. ", "peak_stress_GPa": {"r2SCAN": 18.2, "PBEsol": 19.5, "RPBE": 16.7}, "strain_at_the_peak_percent": {"r2SCAN": 24.5, "PBEsol": 24.5, "RPBE": 24.5}, "how_the_path_ends": {"r2SCAN, PBEsol and RPBE": "The stress passes through a smooth peak."}, "peak_stress_over_modulus_under_this_load_r2SCAN": 0.146, "unstrained_crystal": {"space_group": "Cmcm (63)", "conventional_cell_to_which_the_indices_refer": {"r2SCAN": {"a_ang": 3.686, "b_ang": 14.869, "c_ang": 3.666}, "PBEsol": {"a_ang": 3.675, "b_ang": 14.573, "c_ang": 3.659}, "RPBE": {"a_ang": 3.721, "b_ang": 14.893, "c_ang": 3.695}}, "modulus_under_this_load_from_the_elastic_constants_r2SCAN_GPa": 125, "the_same_from_a_parabola_through_the_path's_first_three_points_r2SCAN_GPa": 125, "structure_r2SCAN": {"cell_ang": [[0.0, 7.434, 1.843], [0.0, -7.434, 1.843], [3.666, 0.0, 0.0]], "atoms_ang": ["Zr 0.917 5.859 1.843", "Zr 2.750 -5.859 1.843", "Si 0.917 -3.714 1.843", "Si 2.750 3.714 1.843", "Si 0.917 0.767 1.843", "Si 2.750 -0.767 1.843"]}}, "path_r2SCAN": {"columns": ["strain_percent", "stress_GPa", "energy_meV_per_atom", "volume_change_percent", "strain_along_z_percent", "the_Si–Si_bond_that_stretches_most_ang"], "rows": ["0.0 | 0.0 | 0.0 | 0.0 | 0.0 | 2.6", "1.4 | 1.74 | 1.3 | 0.0 | 0.0 | 2.618", "3.5 | 4.31 | 7.9 | 0.2 | 0.2 | 2.648", "7.0 | 8.33 | 31.1 | 0.7 | 0.6 | 2.702", "10.5 | 11.9 | 68.1 | 1.5 | 1.4 | 2.761", "14.0 | 14.7 | 116.7 | 2.6 | 2.4 | 2.825", "17.5 | 16.7 | 173.4 | 3.9 | 3.6 | 2.896", "21.0 | 17.9 | 234.9 | 5.2 | 5.2 | 2.972", "24.5 | 18.2 | 297.7 | 6.7 | 6.7 | 3.051", "28.0 | 17.7 | 359.0 | 8.2 | 8.3 | 3.133"]}, "tests_of_stability_r2SCAN": {"columns": ["strain_percent", "lowest_phonon", "stiffness_of_the_softest_long_wave_GPa"], "rows": ["7.0 | 3.65 THz at q = (0.333, 1, 0.167) | 64.9", "10.5 | 2.46 THz at Γ | 55.4", "14.0 | 2.65i THz at Γ | –", "21.0 | 4.06i THz at Γ | –"]}, "path_PBEsol_strain_percent_and_stress_GPa": "0.0 0.0; 1.4 1.9; 3.5 4.71; 7.0 9.1; 10.5 12.9; 14.0 15.8; 17.5 17.9; 21.0 19.1; 24.5 19.5; 28.0 19.0", "path_RPBE_strain_percent_and_stress_GPa": "0.0 0.0; 1.4 1.64; 3.5 4.05; 7.0 7.84; 10.5 11.1; 14.0 13.7; 17.5 15.5; 21.0 16.4; 24.5 16.7; 28.0 16.2", "at_the_highest_stress_r2SCAN": {"space_group": "C2/c (15)", "stresses_xx_yy_zz_yz_xz_xy_GPa_tension_positive": [-0.01, 0.0, 0.01, 0.0, 18.2, 0.0], "bonds_in_the_cell_with_their_lengths_unstrained_and_here_ang": ["2 Si–Si: 2.60 to 3.05", "4 Zr–Si: 2.72 to 3.16", "4 Zr–Si: 2.98 to 3.05", "4 Zr–Si: 2.82 to 2.86", "4 Zr–Si: 2.82 to 2.82", "2 Si–Si: 2.39 to 2.38", "4 Zr–Si: 2.72 to 2.57", "2 Si–Si: 2.60 to 2.43"], "structure": {"cell_ang": [[0.452, 7.252, 1.966], [0.452, -7.252, 1.966], [3.76, 0.0, 0.0]], "atoms_ang": ["Zr 1.392 5.692 1.966", "Zr 3.272 -5.692 1.966", "Si 1.392 -3.594 1.966", "Si 3.272 3.594 1.966", "Si 1.392 0.730 1.966", "Si 3.272 -0.730 1.966"]}}, "run_times": ["r²SCAN relaxation of the crystal, in VASP (6 atoms): 765 s on 32 vCPUs (AMD EPYC).", "r²SCAN relaxations along the path, in VASP, 2 runs (6 atoms): 845 to 1,435 s each on 32 vCPUs (AMD EPYC).", "r²SCAN single point at the peak, and a trial of moments, in VASP (6 atoms): 438 s on 32 vCPUs (AMD EPYC).", "r²SCAN phonons and stiffness of the unstrained crystal, in VASP (36 atoms): 3,311 s on 32 vCPUs (AMD EPYC).", "r²SCAN phonons and stiffness of the strained crystal, in VASP, 4 runs (36 atoms): 7,916 to 11,142 s each on 32 vCPUs (AMD EPYC, Intel Xeon).", "PBEsol relaxation of the crystal, in VASP (6 atoms): 126 s on 32 vCPUs (AMD EPYC).", "PBEsol relaxations along the path, in VASP (6 atoms): 963 s on 32 vCPUs (Intel Xeon).", "RPBE relaxation of the crystal, in VASP (6 atoms): 206 s on 32 vCPUs (AMD EPYC).", "RPBE relaxations along the path, in VASP (6 atoms): 910 s on 32 vCPUs (Intel Xeon)."]}